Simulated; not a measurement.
{"property": "wetting of a surface by a metal: the energies of its first pseudomorphic layers", "metal": "Mo", "substrate": "Al(110)", "series": ["Whole layers on Al(110), by the metal", "Whole layers of Mo, by the substrate"], "slab": "The slab was cut from the bulk crystal, and its lowest 3 atoms are held. Its cell has 11 atoms.", "method": "Plane-wave PAW DFT, with a dipole correction, a 17×12 k-mesh shifted off Γ and 0.15 eV of Gaussian smearing, from which the energies are extrapolated to none. r²SCAN+rVV10 (cutoff 450 eV) chose the structures. PBEsol (420 eV), rev-vdW-DF2 (420 eV) and RPBE (420 eV) relaxed those again wherever they give a value, with no wider search. Each of these has its own lattice constant. In the DFT code each final energy had a search for lower electronic states with collinear spins, which doesn't try every magnetic order. There is no spin–orbit, zero-point or thermal term, and no vibrations were calculated. The free atom is in each method's lowest state, which needn't be the real atom's.", "search": "Each layer has one atom in the face's smallest cell. It was relaxed from each deep hollow of the best stack so far. The stacks of two and three were also built whole on the clean slab, with each layer in either of its two deepest places, and relaxed. Each method then relaxed the best again from a shifted start with no symmetry, while the other places may be saddles. The buried layer began as the first, with its atom and the substrate's top one swapped. The face's smallest cell allows nothing with a longer period, such as a slightly denser or looser layer, a dislocation, a ripple, or an alloy or antiferromagnetic order within a layer, any of which could lie lower. The clean face is unreconstructed too, which favours wetting where the real one reconstructs.", "definitions": "A layer's energy is the best stack's with it less the best without it, for each atom, over the unstrained bulk metal. If the first is negative, a whole layer is lower than large islands on this bare surface, so the metal wets it in equilibrium. If it's positive, this pseudomorphic layer alone doesn't wet.", "known_errors": "This method missed our own mark against measurements. In r²SCAN+rVV10 the first layer's sign gave the observed growth in 29 of 35 pairs, and wrongly said 'wets' in 1 and 'does not wet' in 5, while guessing that metals alone are wetted gets 29. Most of the latter misses are cobalt's. Real growth needn't be in equilibrium, and no nitride or carbide was among those pairs. On twelve of their own faces, metals' layers, which should be zero, were within 0.04 eV of it (about 1% of their cohesive energies). The smallest cell can hold a layer that isn't stable. ", "layers'_energies_over_the_bulk_metal_eV": {"layer 1": {"r²SCAN+rVV10": 1.28, "PBEsol": 1.34, "rev-vdW-DF2": 1.34, "RPBE": 1.15}, "layer 2": {"r²SCAN+rVV10": 0.19, "PBEsol": 0.16, "rev-vdW-DF2": 0.18, "RPBE": 0.13}, "layer 3": {"r²SCAN+rVV10": 0.28, "PBEsol": 0.11, "rev-vdW-DF2": 0.12, "RPBE": 0.14}}, "agreement_on_the_sign": {"layer 1": "all 4 methods agree", "layer 2": "all 4 methods agree", "layer 3": "all 4 methods agree"}, "first_layer's_change_of_the_surface_energy_J_per_m2": {"r²SCAN+rVV10": 1.83, "PBEsol": 1.88, "rev-vdW-DF2": 1.85, "RPBE": 1.57}, "first_layer's_binding_against_free_atoms_eV": {"r²SCAN+rVV10": 4.7, "PBEsol": 5.78, "rev-vdW-DF2": 5.42, "RPBE": 4.5}, "first_layer_buried_under_the_substrate's_top_layer_over_lying_on_it_eV": {"r²SCAN+rVV10": -1.54, "PBEsol": -1.53, "rev-vdW-DF2": -1.48, "RPBE": -1.37}, "free_atom's_unpaired_electrons": {"r²SCAN+rVV10": 6.0, "PBEsol": 6.0, "rev-vdW-DF2": 6.0, "RPBE": 6.0}, "bulk_metal_cohesive_energy_eV": {"r²SCAN+rVV10": 5.99, "PBEsol": 7.12, "rev-vdW-DF2": 6.76, "RPBE": 5.65}, "in_r²SCAN+rVV10": {"surface_cell_ang": [[2.821, 0.0], [0.0, 3.99]], "bulk_metal": "bcc, with a = 3.143 Å", "principal_strains_of_the_layers_percent": {"against fcc (110) at the same volume per atom": [0.7, 0.7]}, "clean_slab": {"work_function_eV": 4.1}, "with 1 layer": {"neighbours_beneath_from_the_first_layer_up": ["1 Al at 2.56 Å and 4 Al at 2.66 Å, and straight above Al at a depth of 2.56 Å"], "Hirshfeld_moments_from_the_first_layer_up_muB": [1.23], "top_layer's_d_band_centre_within_-10_to_8_eV_of_the_Fermi_level_eV": -0.12, "work_function_eV": 4.22, "atoms_ang": ["Al 0.000 0.000 2.000", "Al 1.410 1.995 3.410", "Al 0.000 0.000 4.821", "Al 1.410 1.995 6.211", "Al 0.000 0.000 7.634", "Al 1.410 1.995 9.061", "Al 0.000 0.000 10.477", "Al 1.410 1.995 11.876", "Al 0.000 0.000 13.282", "Al 1.410 1.995 14.696", "Al 0.000 0.000 16.201", "Mo 1.410 1.995 17.261"]}, "with 2 layers": {"neighbours_beneath_from_the_first_layer_up": ["1 Al at 2.76 Å, 2 Al at 2.77 Å and 2 Al at 2.80 Å, and straight above Al at a depth of 2.76 Å", "2 Mo at 2.52 Å and 1 Al at 2.68 Å"], "Hirshfeld_moments_from_the_first_layer_up_muB": [0.06, -0.84], "top_layer's_d_band_centre_within_-10_to_8_eV_of_the_Fermi_level_eV": -0.14, "work_function_eV": 4.13, "atoms_ang": ["Al 0.000 0.000 2.000", "Al 1.410 1.995 3.410", "Al 0.000 0.000 4.821", "Al 1.415 1.995 6.220", "Al 0.012 0.000 7.644", "Al 1.430 1.995 9.065", "Al 0.033 0.000 10.478", "Al 1.450 1.995 11.884", "Al 0.058 0.001 13.305", "Al 1.459 1.996 14.710", "Al 0.099 0.001 16.134", "Mo 1.535 1.996 17.467", "Mo 3.505 3.990 18.753"]}, "with 3 layers": {"neighbours_beneath_from_the_first_layer_up": ["1 Al at 2.73 Å, 2 Al at 2.74 Å and 2 Al at 2.80 Å, and straight above Al at a depth of 2.73 Å", "2 Mo at 2.65 Å, 1 Al at 2.74 Å and 2 Mo at 3.02 Å", "2 Mo at 2.47 Å and 1 Mo at 2.66 Å"], "top_layer's_other_places_over_this_one_eV": {"1 Mo at 2.49 Å and 4 Mo at 2.64 Å, and straight above Mo at a depth of 2.49 Å": 0.15}, "Hirshfeld_moments_from_the_first_layer_up_muB": [0.0, 0.0, 0.0], "top_layer's_d_band_centre_within_-10_to_8_eV_of_the_Fermi_level_eV": -0.07, "work_function_eV": 4.13, "atoms_ang": ["Al 0.000 0.000 2.000", "Al 1.410 1.995 3.410", "Al 0.000 0.000 4.821", "Al 1.406 1.995 6.218", "Al -0.007 0.000 7.643", "Al 1.402 1.995 9.065", "Al -0.008 0.000 10.479", "Al 1.405 1.995 11.889", "Al 0.000 0.000 13.305", "Al 1.406 1.995 14.715", "Al -0.035 0.000 16.144", "Mo 1.432 1.995 17.448", "Mo 3.215 3.990 18.852", "Mo 5.095 5.985 19.969"]}, "with the buried layer": {"top_atoms_ang": ["Al 0.000 0.000 13.243", "Al 1.410 1.995 14.616", "Mo 0.000 0.000 15.933", "Al 1.410 1.995 17.185"]}}, "run_times": ["r²SCAN+rVV10 relaxation of a bulk metal in the DFT code, 2 runs (1 atoms): 7 to 9 s each on 8 vCPUs (AMD EPYC).", "r²SCAN+rVV10 relaxation of a clean slab (11 atoms): 31 s on 16 vCPUs (AMD EPYC).", "r²SCAN+rVV10 relaxation of whole layers, with the search for lower states, in the DFT code, 19 runs (12 to 14 atoms): 103 to 2,899 s each on 8 vCPUs (AMD EPYC, AMD EPYC 9755, Intel Xeon).", "r²SCAN+rVV10 relaxation of whole layers from a shifted start, with no symmetry, in the DFT code, 5 runs (12 to 14 atoms): 28 to 95 s each on 8 vCPUs (AMD EPYC).", "PBEsol relaxation of a bulk metal in the DFT code, 2 runs (1 atoms): 5 to 7 s each on 8 vCPUs (AMD EPYC).", "PBEsol relaxation of a clean slab (11 atoms): 8 s on 16 vCPUs (AMD EPYC).", "PBEsol relaxation of whole layers, with the search for lower states, in the DFT code, 4 runs (12 to 14 atoms): 32 to 88 s each on 8 vCPUs (AMD EPYC).", "PBEsol relaxation of whole layers from a shifted start, with no symmetry, in the DFT code, 4 runs (12 to 14 atoms): 19 to 58 s each on 8 vCPUs (AMD EPYC).", "rev-vdW-DF2 relaxation of a bulk metal in the DFT code, 2 runs (1 atoms): 6 to 7 s each on 8 vCPUs (AMD EPYC).", "rev-vdW-DF2 relaxation of a clean slab (11 atoms): 10 s on 16 vCPUs (AMD EPYC).", "rev-vdW-DF2 relaxation of whole layers, with the search for lower states, in the DFT code, 4 runs (12 to 14 atoms): 59 to 169 s each on 8 vCPUs (AMD EPYC, Intel Xeon).", "rev-vdW-DF2 relaxation of whole layers from a shifted start, with no symmetry, in the DFT code, 4 runs (12 to 14 atoms): 23 to 72 s each on 8 vCPUs (AMD EPYC).", "RPBE relaxation of a bulk metal in the DFT code, 2 runs (1 atoms): 6 to 7 s each on 8 vCPUs (AMD EPYC).", "RPBE relaxation of a clean slab (11 atoms): 8 s on 16 vCPUs (AMD EPYC).", "RPBE relaxation of whole layers, with the search for lower states, in the DFT code, 4 runs (12 to 14 atoms): 32 to 142 s each on 8 vCPUs (AMD EPYC).", "RPBE relaxation of whole layers from a shifted start, with no symmetry, in the DFT code, 4 runs (12 to 14 atoms): 33 to 97 s each on 8 vCPUs (AMD EPYC).", "r²SCAN+rVV10 single point of a clean slab, with the search for lower states, in the DFT code (11 atoms): 29 s on 16 vCPUs (AMD EPYC).", "r²SCAN+rVV10 states of a free atom in the DFT code (1 atoms): 25 s on 8 vCPUs (AMD EPYC).", "PBEsol single point of a clean slab, with the search for lower states, in the DFT code (11 atoms): 23 s on 16 vCPUs (AMD EPYC).", "PBEsol states of a free atom in the DFT code (1 atoms): 10 s on 8 vCPUs (AMD EPYC).", "rev-vdW-DF2 single point of a clean slab, with the search for lower states, in the DFT code (11 atoms): 26 s on 16 vCPUs (AMD EPYC).", "rev-vdW-DF2 states of a free atom in the DFT code (1 atoms): 18 s on 8 vCPUs (AMD EPYC).", "RPBE single point of a clean slab, with the search for lower states, in the DFT code (11 atoms): 24 s on 16 vCPUs (AMD EPYC).", "RPBE states of a free atom in the DFT code (1 atoms): 9 s on 8 vCPUs (AMD EPYC)."]}